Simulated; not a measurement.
{"material": "Pnma SrHfO₃(010) on Im-3 IrAs₃(100)", "family": "junctions of semiconductors and insulators", "design": {"substrate": "IrAs3", "film": "SrHfO3", "fit": 1}, "method": "One abrupt interface between two stoichiometric slabs in vacuum, at 0 K, with the film strained to the substrate. Indices are on the axes of each space group's standard setting. Each crystal was relaxed beforehand in r²SCAN+rVV10 in VASP. The learned potential PET-MAD ranked its faces and endings, and with D3 chose the arrangement, and but for magnetic metals and some other magnets set the film's thinning and inner displacements and each slab's far face, which DFT holds as they are. r²SCAN+rVV10 in our DFT code (PAW, 480 eV, dipole correction) relaxed up to 6 Å on each side of the interface, and the same atoms of each slab alone, for up to three pairs of endings. The values are those of the pair with the highest work of separation less the cost of its two cuts, which is the potential's less what the bare slabs gain in DFT. Band edges are those of the unstrained bulk crystals in HSE06, plus any spin–orbit shift from r²SCAN in VASP, lined up by the atoms' potentials in each slab's middle, and followed to the interface along any field there.", "check_against_measurements": {"summary": "The valence offsets were compared with published measurements on 103 pairs, whatever face was measured, and the conduction offsets on 40, many of them derived from measured gaps. They were 0.91 and 0.93 eV off (root mean square). Half of the valence offsets were within 0.38 eV, but 19 missed by over 1 eV, and the worst by 3.9 eV. Sorted afterwards, those with a face that is said to be made neutral by a partly filled plane, or with a warning of a field, did no better than predicting no change, and those with a gap of over 6 eV were about 1.2 eV off. The work and the dipole are unchecked. About a fifth of the library was added after this comparison: most of its magnets, ordered alloys and semimetals, every crystal of over 24 atoms, and those with Pr, Nd or a noble gas.", "properties": {"valence offset": {"bar": "missed, with a mean error in a change of 0.92 eV, against a bar of 0.35 and 1.76 for predicting no change", "least_change_taken_as_resolved": "0.95 eV"}, "conduction offset": {"bar": "missed, with a mean error in a change of 0.70 eV, against a bar of 0.35 and 1.42 for predicting no change", "least_change_taken_as_resolved": "0.95 eV"}}}, "warnings": ["Nothing tests how far the two crystals would react in time, or whether this interface could be grown. Other faces, endings or oxygen contents can give very different values."], "caution": "Some of these results are doubtful; see the notes after them.", "substrate": {"formula": "IrAs3", "space_group": "Im-3", "lattice_lengths_A": [8.492, 8.492, 8.492], "face": "(100)", "cells_in_the_ending": 1, "outer_planes_before_relaxing": "As₂, As₄ at 1.3 Å, Ir₄ at 2.1 Å, As₄ at 3.0 Å (the cut goes through a plane of As₄, and leaves it partly filled, with As₂)", "on_the_relaxed_bare_face": "each element's outermost atom lies at a depth of 0.0 Å for As and 1.6 Å for Ir", "hse06_gap_eV": 0.73, "r2scan_rvv10_gap_without_spin_orbit_coupling_eV": 0.4, "spin_orbit_coupling_included": true, "bare_ionisation_energy_eV": 4.76, "bare_electron_affinity_eV": 4.03}, "film": {"formula": "SrHfO3", "space_group": "Pnma", "lattice_lengths_A": [5.779, 8.146, 5.761], "face": "(010)", "cells_in_the_ending": 1, "outer_planes_before_relaxing": "Sr₂O₂, Hf₂O₂ at 1.9 Å, O₂ at 2.3 Å", "on_the_relaxed_bare_face": "each element's outermost atom lies at a depth of 0.0 Å for O, 0.2 Å for Sr and 1.9 Å for Hf", "note": "The lattice lengths are the unstrained crystal's, and the bare levels the strained film's.", "hse06_gap_eV": 5.74, "r2scan_rvv10_gap_without_spin_orbit_coupling_eV": 4.77, "spin_orbit_coupling_included": true, "bare_ionisation_energy_eV": 5.7, "bare_electron_affinity_eV": -0.04}, "fit": "2 cells of SrHfO₃(010) on 1 of IrAs₃(100), with [101] along [001], in 72.1 Å² and 196 atoms; the film is strained by +4.2% and +3.9% in the plane and −2.0% along its normal", "values": {"valence_offset_eV": -3.71, "conduction_offset_eV": 1.3, "work_of_separation_J_per_m2": 0.92, "shortest_distance_across_A": 1.84, "interface_dipole_eV": -2.77, "alignment": "straddling (type I), with the lower conduction edge in IrAs₃ and the higher valence edge in IrAs₃"}, "standard_errors": {"interface_dipole_eV": 0.56}, "definitions": {"valence_offset_eV": "The film's valence edge less the substrate's.", "conduction_offset_eV": "The film's conduction edge less the substrate's.", "work_of_separation_J_per_m2": "The energy to part the interface into two relaxed slabs, with the film still strained.", "shortest_distance_across_A": "The shortest distance between an atom of the substrate and one of the film.", "interface_dipole_eV": "How far joining raises the film's levels against the substrate's, from where a common vacuum level puts them.", "standard_errors": "Rough allowances for tied endings, a field in a slab, charge in r²SCAN's bands or a semimetal's gap on the k-mesh. They aren't statistical, and leave out the method's own error."}, "search": ["the learned potential PET-MAD, with D3's dispersion, relaxed 64 placings of 2 pairs of endings, and has a work of separation of 0.99 J/m² for this one", "IrAs₃ ends, before relaxing and in one cell of its face, in As₂, As₄ at 1.3 Å, Ir₄ at 2.1 Å, As₄ at 3.0 Å (the cut goes through a plane of As₄, and leaves it partly filled, with As₂)", "SrHfO₃ ends, before relaxing and in one cell of its face, in Sr₂O₂, Hf₂O₂ at 1.9 Å, O₂ at 2.3 Å"], "other_endings": ["in the same DFT with SrHfO₃ ending in Hf₂O₂, O₂ at 0.6 Å, Sr₂O₂ at 2.3 Å, which ranks 0.00 J/m² behind: valence offset −3.71 eV, conduction offset +1.31 eV, dipole −1.64 eV and work of separation 0.91 J/m², with a bare ionisation energy of 6.82 eV for SrHfO₃ and O–As nearest across (its joined cell's furthest atom, of O, moved 0.65 Å; less sure, for next to no gap in the joined cell, states deep in a bare slab's gap and a rearranged bare slab)", "another pair of endings ties with the first, in this ranking or in the potential's alone, so its values could have come first"], "bonding": "shortest distance across 1.84 Å (O–As, the film's atom first); contacts within 1.17 times their covalent radii and 0.7 Å of both atoms' shortest: O–As 2.8 per nm² at 1.84–1.96 Å, Sr–As 8.3 per nm² at 3.00–3.56 Å, Sr–Ir 5.5 per nm² at 3.53–3.59 Å", "structure": {"cell_A": [[8.492, 0.0, 0.0], [0.0, 8.492, 0.0], [0.0, 0.0, 60.48]], "symbols": "As As As As As As Ir Ir Ir Ir As As As As As As As As As As As As Ir Ir Ir Ir As As As As As As As As As As As As Ir Ir Ir Ir As As As As As As As As As As As As Ir Ir Ir Ir As As As As As As As As As As As As Ir Ir Ir Ir As As As As As As As As As As As As Ir Ir Ir Ir As As As As As As O O Hf Hf O O Sr Sr O O O O Hf Hf O O Sr Sr O O O O Hf Hf O O Sr Sr O O O O Hf Hf O O Sr Sr O O O O Hf Hf O O Sr Sr O O O O Hf Hf O O Sr Sr O O O O Hf Hf O O Sr Sr O O O O Hf Hf O O Sr Sr O O O O Hf Hf O O Sr Sr O O O O Hf Hf O O Sr Sr O O", "substrate_atoms": 96, "positions_from_the_learned_potential_A": [[7.37, 2.92, 7.89], [1.12, 2.93, 7.89], [3.05, 8.48, 9.24], [5.44, 8.48, 9.24], [4.24, 5.4, 9.54], [4.24, 3.11, 9.63], [2.17, 6.41, 10.13], [6.36, 2.11, 10.03], [6.32, 6.41, 10.13], [2.13, 2.11, 10.03], [8.49, 7.28, 10.84], [8.49, 1.24, 10.84], [1.26, 4.26, 10.86], [7.23, 4.26, 10.86], [3.0, 7.23, 12.17], [5.48, 1.28, 12.16], [5.49, 7.22, 12.17], [3.01, 1.28, 12.16], [7.21, 4.24, 13.35], [1.28, 4.24, 13.35], [0.0, 1.23, 13.43], [0.0, 7.26, 13.43], [6.37, 2.12, 14.26], [2.12, 6.37, 14.26], [2.12, 2.12, 14.26], [6.37, 6.37, 14.26], [4.25, 3.01, 15.09], [4.25, 5.48, 15.09], [5.54, 0.0, 15.15], [2.95, 0.0, 15.15], [7.26, 2.95, 16.38], [1.23, 5.54, 16.38], [1.23, 2.95, 16.38], [7.26, 5.54, 16.38], [2.95, 0.0, 17.61], [5.54, 0.0, 17.61], [4.25, 5.48, 17.67], [4.25, 3.01, 17.67], [2.12, 6.37, 18.5], [6.37, 2.12, 18.5], [6.37, 6.37, 18.5], [2.12, 2.12, 18.5], [0.0, 7.26, 19.33], [0.0, 1.23, 19.33], [1.29, 4.25, 19.39], [7.2, 4.25, 19.39], [3.01, 7.2, 20.63], [5.48, 1.29, 20.63], [5.48, 7.2, 20.63], [3.01, 1.29, 20.63], [7.2, 4.25, 21.86], [1.29, 4.25, 21.86], [0.0, 1.23, 21.92], [0.0, 7.26, 21.92], [6.37, 2.12, 22.75], [2.12, 6.37, 22.75], [2.12, 2.12, 22.75], [6.37, 6.37, 22.75], [4.25, 3.01, 23.58], [4.25, 5.48, 23.58], [5.54, 0.0, 23.64], [2.95, 8.49, 23.64], [7.26, 2.95, 24.87], [1.23, 5.54, 24.87], [1.23, 2.95, 24.87], [7.26, 5.54, 24.87], [2.95, 0.0, 26.11], [5.54, 0.0, 26.11], [4.25, 5.48, 26.17], [4.25, 3.01, 26.17], [2.12, 6.37, 27.0], [6.37, 2.12, 27.0], [6.37, 6.37, 27.0], [2.12, 2.12, 27.0], [8.49, 7.27, 27.89], [0.0, 1.23, 27.89], [1.27, 4.25, 27.72], [7.2, 4.25, 27.73], [3.01, 7.2, 29.15], [5.51, 1.26, 29.17], [5.5, 7.2, 29.18], [3.01, 1.27, 29.14], [7.25, 4.26, 30.17], [1.3, 4.26, 30.1], [0.02, 1.24, 30.51], [0.01, 7.28, 30.5], [6.41, 2.22, 31.25], [2.12, 6.32, 31.19], [2.14, 2.2, 31.2], [6.42, 6.3, 31.26], [4.27, 3.16, 31.57], [4.26, 5.42, 31.83], [5.49, 0.0, 32.34], [2.93, 0.01, 32.25], [1.16, 4.26, 32.71], [7.21, 4.22, 32.75], [0.83, 6.17, 52.59], [7.21, 8.32, 52.57], [0.8, 8.25, 52.4], [5.13, 8.34, 52.4], [0.85, 1.93, 52.25], [2.97, 8.29, 52.26], [2.98, 6.19, 50.68], [2.95, 1.9, 50.68], [0.6, 8.03, 50.5], [5.34, 0.08, 50.5], [2.95, 0.01, 48.76], [0.63, 1.94, 48.78], [5.11, 8.25, 48.48], [0.89, 8.27, 48.48], [7.2, 8.09, 48.23], [1.04, 6.19, 48.21], [7.29, 1.82, 46.51], [7.31, 6.09, 46.51], [1.05, 0.21, 46.51], [4.69, 8.06, 46.51], [1.05, 6.19, 44.8], [7.2, 8.09, 44.79], [0.83, 8.31, 44.51], [5.08, 8.31, 44.51], [0.61, 1.94, 44.22], [2.95, 0.04, 44.23], [2.86, 6.3, 42.52], [2.84, 2.03, 42.52], [0.61, 7.91, 42.52], [5.46, 0.07, 42.52], [2.95, 0.04, 40.79], [0.61, 1.94, 40.81], [5.08, 8.31, 40.52], [0.83, 8.31, 40.52], [7.2, 8.09, 40.24], [1.04, 6.19, 40.23], [7.27, 1.85, 38.55], [7.3, 6.1, 38.54], [1.06, 0.23, 38.54], [4.72, 8.01, 38.5], [1.03, 6.18, 36.84], [7.17, 8.15, 36.76], [0.81, 8.38, 36.48], [5.04, 8.33, 36.55], [0.64, 1.99, 36.22], [2.98, 0.05, 36.23], [2.72, 6.47, 34.62], [2.89, 2.11, 34.65], [0.6, 7.89, 34.61], [5.53, 8.48, 34.29], [5.07, 1.93, 52.59], [2.96, 4.07, 52.57], [5.04, 4.01, 52.4], [0.88, 4.1, 52.4], [5.1, 6.17, 52.25], [7.21, 4.04, 52.26], [7.23, 1.95, 50.68], [7.19, 6.15, 50.68], [4.85, 3.78, 50.5], [1.09, 4.32, 50.5], [7.2, 4.26, 48.76], [4.88, 6.19, 48.78], [0.86, 4.0, 48.48], [5.13, 4.02, 48.48], [2.96, 3.84, 48.23], [5.29, 1.94, 48.21], [3.05, 6.07, 46.51], [3.06, 1.84, 46.51], [5.3, 4.46, 46.51], [0.45, 3.81, 46.51], [5.29, 1.94, 44.8], [2.96, 3.84, 44.79], [5.08, 4.06, 44.51], [0.83, 4.06, 44.51], [4.86, 6.19, 44.22], [7.2, 4.29, 44.23], [7.1, 2.06, 42.52], [7.09, 6.28, 42.52], [4.86, 3.67, 42.52], [1.22, 4.31, 42.52], [7.2, 4.29, 40.79], [4.86, 6.19, 40.81], [0.83, 4.06, 40.52], [5.08, 4.06, 40.52], [2.96, 3.84, 40.24], [5.29, 1.94, 40.23], [3.03, 6.05, 38.54], [3.06, 1.88, 38.54], [5.33, 4.43, 38.53], [0.47, 3.8, 38.52], [5.29, 1.87, 36.85], [2.96, 3.89, 36.87], [5.05, 4.13, 36.46], [0.82, 4.1, 36.56], [4.88, 6.21, 36.17], [7.24, 4.3, 36.27], [6.96, 1.99, 34.74], [7.14, 6.51, 34.68], [4.87, 3.44, 34.66], [1.44, 4.29, 34.53]], "relaxed_positions_A": [[7.37, 2.92, 7.89], [1.12, 2.93, 7.89], [3.05, 8.48, 9.24], [5.44, 8.48, 9.24], [4.24, 5.4, 9.54], [4.24, 3.11, 9.63], [2.17, 6.41, 10.13], [6.36, 2.11, 10.03], [6.32, 6.41, 10.13], [2.13, 2.11, 10.03], [8.49, 7.28, 10.84], [8.49, 1.24, 10.84], [1.26, 4.26, 10.86], [7.23, 4.26, 10.86], [3.0, 7.23, 12.17], [5.48, 1.28, 12.16], [5.49, 7.22, 12.17], [3.01, 1.28, 12.16], [7.21, 4.24, 13.35], [1.28, 4.24, 13.35], [0.0, 1.23, 13.43], [0.0, 7.26, 13.43], [6.37, 2.12, 14.26], [2.12, 6.37, 14.26], [2.12, 2.12, 14.26], [6.37, 6.37, 14.26], [4.25, 3.01, 15.09], [4.25, 5.48, 15.09], [5.54, 0.0, 15.15], [2.95, 0.0, 15.15], [7.26, 2.95, 16.38], [1.23, 5.54, 16.38], [1.23, 2.95, 16.38], [7.26, 5.54, 16.38], [2.95, 0.0, 17.61], [5.54, 0.0, 17.61], [4.25, 5.48, 17.67], [4.25, 3.01, 17.67], [2.12, 6.37, 18.5], [6.37, 2.12, 18.5], [6.37, 6.37, 18.5], [2.12, 2.12, 18.5], [0.0, 7.26, 19.33], [0.0, 1.23, 19.33], [1.29, 4.25, 19.39], [7.2, 4.25, 19.39], [3.01, 7.2, 20.63], [5.48, 1.29, 20.63], [5.48, 7.2, 20.63], [3.01, 1.29, 20.63], [7.2, 4.25, 21.86], [1.29, 4.25, 21.86], [0.0, 1.23, 21.92], [0.0, 7.26, 21.92], [6.37, 2.12, 22.75], [2.12, 6.37, 22.75], [2.12, 2.12, 22.75], [6.37, 6.37, 22.75], [4.25, 3.01, 23.58], [4.25, 5.48, 23.58], [5.54, 0.0, 23.64], [2.95, 8.49, 23.64], [7.26, 2.95, 24.87], [1.23, 5.54, 24.87], [1.23, 2.95, 24.87], [7.26, 5.54, 24.87], [2.95, 0.0, 26.11], [5.54, 0.0, 26.11], [4.25, 5.48, 26.17], [4.25, 3.01, 26.17], [2.12, 6.37, 27.0], [6.37, 2.12, 27.0], [6.37, 6.37, 27.0], [2.12, 2.12, 27.0], [8.49, 7.27, 27.88], [0.0, 1.23, 27.87], [1.27, 4.25, 27.76], [7.19, 4.25, 27.79], [3.01, 7.21, 29.15], [5.5, 1.27, 29.16], [5.5, 7.21, 29.17], [3.01, 1.27, 29.14], [7.26, 4.26, 30.23], [1.31, 4.26, 30.14], [0.02, 1.24, 30.51], [0.02, 7.27, 30.52], [6.41, 2.2, 31.26], [2.12, 6.31, 31.19], [2.14, 2.2, 31.2], [6.42, 6.31, 31.26], [4.27, 3.15, 31.6], [4.26, 5.39, 31.74], [5.51, 0.0, 32.38], [2.92, 0.01, 32.31], [1.19, 4.24, 32.76], [7.22, 4.21, 32.78], [0.83, 6.16, 52.63], [7.22, 8.3, 52.6], [0.81, 8.24, 52.44], [5.13, 8.33, 52.44], [0.86, 1.91, 52.29], [2.97, 8.28, 52.3], [2.99, 6.18, 50.72], [2.95, 1.89, 50.71], [0.61, 8.01, 50.54], [5.34, 0.06, 50.54], [2.96, -0.0, 48.8], [0.64, 1.93, 48.82], [5.11, 8.23, 48.51], [0.89, 8.26, 48.51], [7.21, 8.07, 48.26], [1.05, 6.17, 48.25], [7.3, 1.81, 46.54], [7.32, 6.08, 46.54], [1.06, 0.2, 46.54], [4.7, 8.04, 46.54], [1.05, 6.17, 44.84], [7.21, 8.07, 44.82], [0.84, 8.3, 44.55], [5.08, 8.3, 44.55], [0.62, 1.93, 44.26], [2.96, 0.03, 44.27], [2.87, 6.29, 42.55], [2.85, 2.02, 42.55], [0.62, 7.9, 42.55], [5.47, 0.05, 42.55], [2.96, 0.03, 40.83], [0.62, 1.93, 40.84], [5.08, 8.3, 40.55], [0.84, 8.29, 40.55], [7.21, 8.07, 40.28], [1.05, 6.17, 40.26], [7.28, 1.83, 38.59], [7.31, 6.09, 38.57], [1.07, 0.21, 38.58], [4.75, 7.99, 38.53], [1.04, 6.17, 36.88], [7.18, 8.14, 36.8], [0.82, 8.37, 36.52], [5.06, 8.32, 36.58], [0.64, 1.97, 36.26], [2.98, 0.04, 36.29], [2.74, 6.47, 34.66], [2.91, 2.1, 34.71], [0.61, 7.87, 34.65], [5.53, 8.47, 34.34], [5.08, 1.91, 52.63], [2.97, 4.05, 52.6], [5.05, 3.99, 52.44], [0.89, 4.08, 52.44], [5.11, 6.16, 52.29], [7.22, 4.03, 52.3], [7.24, 1.93, 50.72], [7.2, 6.13, 50.71], [4.85, 3.77, 50.54], [1.1, 4.31, 50.54], [7.21, 4.25, 48.8], [4.89, 6.17, 48.82], [0.87, 3.98, 48.51], [5.14, 4.01, 48.51], [2.96, 3.83, 48.26], [5.3, 1.93, 48.25], [3.06, 6.06, 46.54], [3.07, 1.83, 46.54], [5.31, 4.45, 46.54], [0.46, 3.8, 46.54], [5.3, 1.93, 44.84], [2.96, 3.83, 44.82], [5.08, 4.05, 44.55], [0.84, 4.05, 44.55], [4.86, 6.17, 44.26], [7.21, 4.28, 44.27], [7.11, 2.04, 42.55], [7.09, 6.27, 42.55], [4.86, 3.65, 42.55], [1.22, 4.3, 42.55], [7.21, 4.27, 40.83], [4.86, 6.17, 40.84], [0.84, 4.05, 40.55], [5.08, 4.05, 40.55], [2.96, 3.83, 40.28], [5.3, 1.93, 40.26], [3.04, 6.04, 38.58], [3.07, 1.87, 38.57], [5.35, 4.41, 38.57], [0.49, 3.79, 38.56], [5.3, 1.85, 36.9], [2.97, 3.88, 36.91], [5.06, 4.12, 36.5], [0.83, 4.09, 36.6], [4.88, 6.2, 36.2], [7.24, 4.3, 36.32], [6.97, 1.99, 34.77], [7.15, 6.5, 34.71], [4.89, 3.41, 34.71], [1.46, 4.29, 34.58]], "largest_force_eV_per_A": 0.028}, "notes_on_the_results": {"warnings": ["Alone, the slab of IrAs₃ has states deep in its gap, as a face that isn't fully reconstructed does. Its bare levels, the dipole and the work may therefore be far from a real surface's, and so may the line-up where the crystals hardly bond.", "In the slab of SrHfO₃, the elements' potentials have shifted from the bulk's by amounts that differ by 0.48 eV, and their mean places its edges.", "The joined cell has next to no gap in r²SCAN, so the offsets depend on how the states there are filled.", "The joined cell has rearranged, moving an atom of As in IrAs₃ by 1.5 Å, and another search could end elsewhere.", "Alone, the slab of IrAs₃ has rearranged, moving an atom of As by 1.4 Å, much as in the joined cell. Its bare levels are that slab's, and the work is measured against it."]}, "run_times": ["structure search with the learned potential PET-MAD and D3 (196 atoms): 559 s on 16 vCPUs (Intel Xeon).", "r²SCAN+rVV10 potentials and edges of a bulk crystal in our DFT code, 2 runs (16 to 20 atoms): 7 to 13 s each on 16 vCPUs (AMD EPYC).", "HSE06 band edges of a bulk crystal in our DFT code (16 atoms): 31 s on 16 vCPUs (AMD EPYC).", "HSE06 band edges of a bulk crystal in our DFT code (20 atoms): 32 s on 60 vCPUs (AMD EPYC).", "r²SCAN+rVV10 relaxation of a slab in our DFT code, 5 runs (96 to 196 atoms): 98 to 1,455 s each on 16 vCPUs (Intel Xeon).", "r²SCAN+rVV10 single point of a slab in our DFT code, 2 runs (196 atoms): 420 to 739 s each on 60 vCPUs (Intel Xeon).", "r²SCAN+rVV10 single point of a slab in our DFT code, 3 runs (96 to 100 atoms): 197 to 260 s each on 16 vCPUs (Intel Xeon)."]}